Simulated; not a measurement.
{"reaction": "InCp + SiH4 → In(SiH3) + CpH", "what": "Silylation in the gas: the SiH3 of SiH4 takes the place of Cp on In, and that leaves with its H.", "abbreviations": {"CpH": "cyclopentadiene, C5H6", "Cp": "cyclopentadienyl, C5H5"}, "about": "One reaction of two uncharged molecules in the gas. The first is a precursor for atomic layer or chemical vapour deposition, a fragment of one or the product of its earlier exchanges, and the other a co-reactant, etchant, by-product or radical that it may meet. Such reactions run where doses overlap, and are only analogues of those on a surface. The reaction was listed by rule, so the same pair may react faster in another way, and its molecules may never have been made. Each is taken as a monomer, though some, such as BH3 and many of Al's, dimerise. Formulas show which atoms are joined, and no multiple bonds.", "method": {"program": "PySCF 2.15.1, in Gaussian basis sets with density fitting. Elements beyond Kr have scalar-relativistic core potentials, and lighter ones no relativity.", "search": "The learned potential OrbMol-v2 searched each molecule's shapes, conformers and spins. It sought the path from random guesses with the bonds half made, and by drawing the free molecules together, and followed each saddle down on both sides. Isomers of one complex are taken to interconvert freely.", "structures": "The lowest few forms of each molecule and the lowest path's saddles were relaxed in ωB97X-D3(BJ), in def2-TZVP with def2-SVP on C and H. So were that path's intermediates, and the reactants' complex and the deepest one where the potential binds them by over 34 kJ/mol, in one whole spin. That functional also gave the harmonic vibrations (by finite differences), the dipoles, the Mayer bond orders and the Hirshfeld charges, whose free atoms are spherical, spin-restricted Hartree–Fock ones.", "energies": "Single points on those structures in def2-TZVPD, with no counterpoise correction. ωB97M-V is the main method, and each molecule has the spin that is lowest in it. Open shells are unrestricted, and so is a singlet saddle, pair's complex or molecule with a partly filled d shell, where ωB97X-D3(BJ) finds that lower. Those states were tested for stability only in that functional, from which the others start. The d⁰ molecules of Cr, Ru and Os were tested too, unless a doubt says otherwise, but are taken as open shells only where all four functionals prefer that by 8 kJ/mol or more, since exact exchange favours it. Other singlet molecules are restricted and untested. r²SCAN has no exact exchange, and usually puts barriers too low. Spin–orbit coupling is left out, but for the levels of free O, OH and halogen atoms, which are from separate first-order PBE0 runs in our DFT code.", "CCSD(T)": "On restricted Hartree–Fock orbitals with a frozen core, in def2-TZVPP, plus MP2's change on going to def2-QZVPP. It isn't extrapolated to a complete basis. Transition metals' outer s and p shells, and the d shells of Ga to Br and In to I, are correlated in these valence bases with no counterpoise correction, which overbinds their saddles and complexes (by up to 26 kJ/mol, or 39%, in a few tests in MP2).", "thermal_terms": "Ideal gases at 1 bar, of rigid rotors with unscaled harmonic vibrations, each in one conformer. The entropy of modes under about 100 cm⁻¹ is damped by Grimme's formula. All the methods share these terms.", "rates": "Transition-state theory from the free reactants over each saddle, with Eckart's tunnelling. That is in series with their meeting, as hard spheres 5 Å across, and with the products' parting, by detailed balance with such a meeting (or for a single product, with its falling apart at kT/h). They're forward rates, in the limit of high pressure, with any complex in a steady state. An error of 10 kJ/mol changes one eightfold at 300 °C. The shared entropies' error can be tenfold too, and isn't in the spread."}, "known_errors": ["Against measurements on small molecules, ωB97M-V missed three of our five marks. Its reaction enthalpies are off by 7 kJ/mol on average (8%) in 27 cases with no transition metal, which passed, and by 20 (24%) in 14 with one, which missed. Its 16 rates of abstraction are off threefold on average, which passed. Its 12 other rates are off twentyfold, and their changes between like cases by 106%, which missed. The worst are its only two of transition metals: Ti(NMe2)4 with NH3 is ten million times too slow, for no known reason, and Fe(CO)4 with H2, which changes spin, 20,000 times too fast. Its 20 activation energies are off by 7 kJ/mol (42%), which missed. In that order CCSD(T), which lacks that Ti case, is off by 6%, 16%, elevenfold, eightfold and 21%. Four more cases have no calculated rate. Nearly all the rates are of silanes and germanes, and none is of Mo, W, Ru, Rh or Ir, nor of an exchange between centres, a silylation, an addition to an oxo or a transfer of O.", "In 47 random cases with a rate, most of them small, a separate search from other random starts gave one over ten times higher in 1 (2%), by 300,000 times, and over ten times lower in 2.", "DFT refines only the potential's lowest saddle for a stage, unless that fails. "], "molecules": {"InCp": {"spin": "singlet", "reacting_bonds": ["In–C 2.59 Å, order 0.27; summed over that group's 5 donor atoms, 1.35"], "charges_e": ["In +0.23"], "dipole_D": 0.81, "symmetry_number": 5}, "SiH4": {"spin": "singlet", "reacting_bonds": ["H–Si 1.48 Å, order 0.96"], "dipole_D": 0.0, "symmetry_number": 12}, "In(SiH3)": {"spin": "singlet", "reacting_bonds": ["In–Si 2.68 Å, order 0.84"], "charges_e": ["In +0.24"], "dipole_D": 1.72, "symmetry_number": 3}, "CpH": {"spin": "singlet", "reacting_bonds": ["H–C 1.11 Å, order 0.92"], "dipole_D": 0.49, "symmetry_number": 2}}, "reaction_enthalpy_at_298_K_kJ_mol": {"ωB97M-V": 153.3, "PW6B95-D3(BJ)": 157.4, "PBE0-D3(BJ)": 143.9, "r²SCAN-D4": 159.5, "CCSD(T)": 163.8, "range": "19.9 kJ/mol, 13% of their mean size", "signs": "agree"}, "of_which_zero_point_kJ_mol": 3.9, "reaction_entropy_at_298_K_J_mol_K": 41.3, "ωB97M-V_reaction_free_energy_at_1_bar_kJ_mol": {"100 °C": 137.8, "200 °C": 133.6, "300 °C": 129.4, "400 °C": 125.2}, "paths": [{"whole_spin": "singlet", "tries": 128, "path": "The lowest found. A lower one may exist.", "stages": [{"saddle_between": "the reactants' complex and the products' complex, by descents in DFT", "imaginary_mode_cm-1": "1445i", "enthalpy_over_the_free_reactants_at_298_K_kJ_mol": {"ωB97M-V": 211.5, "PW6B95-D3(BJ)": 194.5, "PBE0-D3(BJ)": 171.1, "r²SCAN-D4": 177.1, "CCSD(T)": 213.5, "range": "42.4 kJ/mol, 22% of their mean size", "signs": "agree"}, "of_which_zero_point_kJ_mol": -7.4, "entropy_at_298_K_J_mol_K": -109.8, "parting": ["In–C 2.93 Å, order 0.19; summed over that group's 5 donor atoms, 0.54", "H–Si 1.81 Å, order 0.50"], "forming": ["In–Si 2.90 Å, order 0.41", "H–C 1.42 Å, order 0.39"], "charge_on_the_first_reactants_atoms_e": 0.12, "structure_Å": "In 0.00 0.00 0.00; C 0.83 -0.82 -3.53; H 0.97 -1.66 -4.21; C 1.89 -0.06 -2.92; H 2.93 -0.38 -2.84; C 1.34 1.09 -2.37; H 1.88 1.87 -1.83; C -0.07 1.13 -2.71; H -0.77 1.93 -2.46; C -0.36 0.00 -3.46; H -1.34 -0.28 -3.86; Si 0.19 -2.70 -1.04; H 1.40 -3.55 -1.20; H 0.52 -1.43 -2.29; H -0.10 -2.71 0.45; H -0.96 -3.44 -1.65"}], "lowest_complexes_found": [{"what": "the products' complex", "enthalpy_over_the_free_reactants_at_298_K_kJ_mol": {"ωB97M-V": 117.1, "PW6B95-D3(BJ)": 116.3, "PBE0-D3(BJ)": 102.0, "r²SCAN-D4": 117.6, "range": "15.6 kJ/mol, 14% of their mean size", "signs": "agree"}, "entropy_at_298_K_J_mol_K": -105.4, "parting": ["In–C 3.04 Å, order 0.08; summed over that group's 5 donor atoms, 0.28", "H–Si 2.73 Å, order 0.00"], "forming": ["In–Si 2.70 Å, order 0.80", "H–C 1.10 Å, order 0.92"], "charge_on_the_first_reactants_atoms_e": 0.21}]}], "rates": {"°C": [100, 200, 300, 400], "log10_rate_constant_cm3_per_molecule_and_s": {"ωB97M-V": [-41.2, -35.1, -31.0, -28.1], "PW6B95-D3(BJ)": [-38.9, -33.2, -29.5, -26.8], "PBE0-D3(BJ)": [-35.6, -30.7, -27.4, -25.0], "r²SCAN-D4": [-36.5, -31.4, -28.0, -25.5], "CCSD(T)": [-41.5, -35.3, -31.2, -28.3], "range": [5.9, 4.6, 3.8, 3.3]}, "ωB97M-V_log10_chance_per_collision": [-31.8, -25.8, -21.8, -18.9], "ωB97M-V_limited_at_300_°C_by": "a saddle", "ωB97M-V_tunnelling_factor_at_the_highest_saddle": [4.9, 2.5, 1.8, 1.5]}, "run_times": ["search over shapes, conformers and spins, with the learned potential OrbMol-v2, 4 runs (5 to 11 atoms): 13 to 26 s each on 4 vCPUs (AMD EPYC, Intel Xeon).", "ωB97X-D3(BJ) relaxations and vibrations, and single points in four functionals, in PySCF, 4 runs (5 to 11 atoms): 24 to 326 s each on 4 vCPUs (AMD EPYC).", "search for a reaction's path, with the learned potential OrbMol-v2, 2 runs (16 atoms): 402 to 587 s each on 16 vCPUs (AMD EPYC).", "ωB97X-D3(BJ) saddle search and vibrations, and single points in four functionals, in PySCF (16 atoms): 1,215 s on 8 vCPUs (AMD EPYC).", "ωB97X-D3(BJ) relaxation of a complex, its vibrations, and single points in four functionals, in PySCF (16 atoms): 819 s on 8 vCPUs (AMD EPYC).", "CCSD(T) in a triple-zeta basis, and MP2 in that and a quadruple-zeta one, in PySCF, 2 runs (11 to 16 atoms): 624 to 2,703 s each on 16 vCPUs (AMD EPYC, Intel Xeon).", "CCSD(T) in a triple-zeta basis, and MP2 in that and a quadruple-zeta one, in PySCF, 2 runs (5 atoms): 27 to 38 s each on 4 vCPUs (AMD EPYC).", "CCSD(T) in a triple-zeta basis, and MP2 in that and a quadruple-zeta one, in PySCF (11 atoms): 295 s on 8 vCPUs (AMD EPYC)."]}